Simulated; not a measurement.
{"formula": "NiGaCr4S8", "space_group": "F-43m", "property": "magnetic ground state among collinear orders", "method": {"name": "r²SCAN", "program": "dft", "known_error": "On insulators without a U in our tests, it told rightly whether a magnet has a net moment or is an antiferromagnet in 124 of 135, missed measured ordered moments by 0.4 μB on average, and gave an order to 9 of 22 that really have none. Its competing phases and elements may have used one too. Put on one zero, their energies agreed within 0.13 meV per atom in nine of ten, but about one magnetic run in fifty ended in another state."}, "notes": ["The moments are spins alone, and a site's is that within a sphere whose radius is about 0.4 of its atom's shortest bond.", "A label such as S1 counts that element's sites, in the structure's order.", "r²SCAN's large moments can open a gap in a chalcogenide or pnictide of Fe, Co or Ni that is really a metal, as FeSe is, though a real gap may also be over twice as wide."], "caution": "Some of these results are doubtful; see the notes after them.", "values": {"magnetic_order": "antiferromagnetic", "kind_of_order_is_decided_in_this_method": true, "net_moment_μB_per_formula_unit": 0.0, "site_moments_μB": {"Ni": [0.87, -0.87], "Cr": [2.69, -2.69], "S1": [0.06, -0.06], "S2": [0.05, -0.05]}, "list_of_orders_from_another_structure_or_filling": [{"order": "the ground state's order (spins opposed in 2/3 of the Cr–Cr pairs at 3.40 Å, none at 3.61 Å, 2/3 of the Cr–Ni pairs at 4.10 Å and 2/3 of the Cr–Cr pairs at 6.07 Å)", "energy_meV_per_magnetic_atom": -57}, {"order": "spins opposed in none of the Cr–Cr pairs at 3.40 Å, 2/3 at 3.61 Å, half of the Cr–Ni pairs at 4.10 Å and 2/3 of the Cr–Cr pairs at 6.07 Å", "energy_meV_per_magnetic_atom": -39}, {"order": "spins opposed in 2/3 of the Cr–Cr pairs at 3.40 Å, 2/3 at 3.61 Å, half of the Cr–Ni pairs at 4.10 Å and 1/3 of the Cr–Cr pairs at 6.07 Å", "energy_meV_per_magnetic_atom": -26}, {"order": "Cr opposed to Ni (spins opposed in none of the Cr–Cr pairs at 3.40 Å, none at 3.61 Å, all of the Cr–Ni pairs at 4.10 Å and none of the Cr–Cr pairs at 6.07 Å)", "energy_meV_per_magnetic_atom": -24}, {"order": "parallel spins", "energy_meV_per_magnetic_atom": 0}]}, "structure": {"cell": {"a": 9.891}, "sites": [["Ni", "4a", 0, 0, 0], ["Ga", "4c", 0.25, 0.25, 0.25], ["Cr", "16e", 0.6306, 0.6306, 0.6306], ["S", "16e", 0.384, 0.384, 0.384], ["S", "16e", 0.87, 0.87, 0.87]], "relaxed_in": "r²SCAN", "starting_structure": "a guess, made by putting other elements into another crystal's structure, and relaxing or resizing it with learned potentials"}, "ground_state": {"method": "r²SCAN", "program": "dft", "energy_above_hull_meV_per_atom": 0}, "notes_on_the_results": {"notes": ["By their coarse meshes of k-points, the list's energies can be several meV off.", "The runs in the list of orders had another structure, spin state or filling of the orbitals than the ground state, so their energies don't measure the coupling of its spins.", "Spins are opposed in 2/3 of the Cr–Cr pairs at 3.34 Å and in none at 3.65 Å. The spins form alternating (100) layers, 1.3 to 2.4 Å apart.", "This is the lowest state found from ten collinear starts. The list's distances and energies, per Ni or Cr atom, are from rougher runs with fewer k-points, on the structure to which parallel spins first relaxed. With the two compared states relaxed and with the full k-points, this state lies 55 meV per Ni or Cr atom below parallel spins. The list leaves out further states, from −23 up. In the list, the states at −24 and 0 are metals.", "Parallel spins gain 22 meV per Ni or Cr atom by a distortion that changes the crystal's symmetry, to which an opposed order led, and the comparison allows for that.", "In its magnetic order, a distortion strains the crystal by up to 2.0% and shifts atoms by up to 0.08 Å, which is averaged out in the structure that is given. Before that averaging, Cr has 6 S at 2.36 to 2.46 Å."]}}